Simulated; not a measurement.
{"formula": "K3Mo2O6F3", "space_group": "P6_3/mmc", "property": "effective masses", "method": {"name": "r²SCAN without spin–orbit coupling or phonons, as the bare bands' conductivity masses, averaged over each edge's carriers at 300 K", "program": "The DFT code and BoltzTraP2 26.3.1"}, "notes": ["A carrier's mass is the harmonic mean over directions.", "The distance to the next band is the least at one k-point, among the states within 0.1 eV of the edge.", "A density-of-states mass gives the effective density of states at 300 K, and can lie under the conductivity mass where a band isn't parabolic.", "The remaining notes are on the crystal's structure and ground state.", "In a wide-gap oxide of Ti, V, Nb, Ta, Mo or W, the gap in r²SCAN is typically 0 to 15% below the measured edge of absorption, by our tests."], "caution": "Some of these results are doubtful; see the notes after them.", "values": {"electron_mass_mₑ": 5.3, "electron_masses_by_direction_mₑ": {"in the ab plane": 3.9, "along c": 18}, "electron_density_of_states_mass_mₑ": 4.7, "effective_density_of_conduction_states_at_300_K_per_cm3": 2.5e+20, "conduction_bottom_at": "Γ", "distance_to_the_next_conduction_band_eV": 0.0, "hole_mass_mₑ": 3.9, "hole_masses_by_direction_mₑ": {"in the ab plane": 2.9, "along c": 11}, "hole_density_of_states_mass_mₑ": 4.0, "effective_density_of_valence_states_at_300_K_per_cm3": 2e+20, "valence_top_at": "Γ", "distance_to_the_next_valence_band_eV": 0.0}, "structure": {"cell": {"a": 5.892, "c": 14.841}, "sites": [["K", "2c", "1/3", "2/3", 0.25], ["K", "4f", "1/3", "2/3", 0.5498], ["Mo", "4e", 0, 0, 0.1387], ["O", "12k", 0.1565, 0.313, 0.093], ["F", "6h", 0.8605, 0.721, 0.25]], "relaxed_in": "r²SCAN", "starting_structure": "a guess, made by putting other elements into another crystal's structure, and relaxing or resizing it with learned potentials"}, "ground_state": {"method": "r²SCAN", "program": "dft", "energy_above_hull_meV_per_atom": 0, "magnetic_order": "none"}, "notes_on_the_results": {"on_the_method": {"known_error": "We have no test on bands as narrow as its electrons' and holes', whose masses depend strongly on the functional, and whose real carriers often hop as small polarons."}}, "run_times": {"this_property": ["r²SCAN single point with band energies, 4 runs (28 atoms, 32 k-points): from 15 s (bands at 16 k-points) to 58 s (bands at 320 k-points) on 16 vCPUs (Intel Xeon), summing to 2.4 min.", "BoltzTraP2, band interpolation and Boltzmann transport (28 atoms, 16 bands, 36 irreducible k-points): 4 s on 4 vCPUs (AMD EPYC).", "Together these used 39 vCPU-minutes."]}}